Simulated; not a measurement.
{"series": "Diffusion of Al in place of Ti, with one Ti vacancy, along grain boundaries of TiSi2 (C54)", "what_changes": "the boundary", "about": "These values are gathered from the members' own records, and the series may have further members that aren't given here. A pair of members is compared in the methods that have both. The methods disagree on it if two put it in opposite orders, each by more than any stated margin, and it's otherwise too close to tell if one is within that margin. Signs are counted likewise. A percentage is null where the mean size is within the margin. Agreement between methods doesn't show that they're right.", "quantities": [{"quantity": "migration barrier in the easiest direction, in eV", "methods_and_checks": ["r²SCAN forms and saddles in the DFT code, from a learned potential's search, with the other methods as single points on those structures, scaled to their own lattices. They're at 0 K, with one defect in a small periodic cell. Each migration barrier counts from the lowest state in its own cell, so a boundary that binds the mover can have a higher one than the crystal and still carry more. A migration barrier leaves out the cost of forming the defect. Antisites weren't sought beside a guest, while one of the host's own defects stands for any small group that was found with that atom less or more. Too few measurements could be compared to pass or fail our migration barriers in conducting compounds. The mean error of r²SCAN was 1.56 eV for 3 loosely measured activation energies of guests in films of TiN (205% of their size, with all of ours too high). Such measurements disagree widely, and a film may have open gaps between its grains."], "members": [{"member": "(011) twin boundary", "r²SCAN": 2.96, "PBEsol": 2.96, "RPBE": 2.76}, {"member": "(101) twin boundary", "note": "For Al in place of Ti, with one Ti vacancy, at the boundary: in this narrow cell it can travel through its periodic image, by a closed row of displaced atoms or by leaving a part of itself behind, which is no lone defect's route. Such forms, and the hops whose proposed paths do so, were set aside. For Al in place of Ti, with one Ti vacancy, at the boundary: its route along [-101] passes a form with an atom on another element's site, and such routes weren't sought systematically. At the boundary a lone Ti vacancy's lowest route passes through antisites in r²SCAN. Those weren't sought systematically beside the guest, so the guest's barrier may be too high, and its values don't compare with that vacancy's.", "r²SCAN": 2.95, "PBEsol": 2.82, "RPBE": 2.61}, {"member": "(131) twin boundary", "note": "For Al in place of Ti, with one Ti vacancy, at the boundary: in this narrow cell it can travel through its periodic image, by a closed row of displaced atoms or by leaving a part of itself behind, which is no lone defect's route. Such forms, and the hops whose proposed paths do so, were set aside. For Al in place of Ti, with one Ti vacancy, at the boundary: its route along [10-1] passes a form with an atom on another element's site, and such routes weren't sought systematically. At the boundary a lone Ti vacancy's lowest route passes through antisites in r²SCAN. Those weren't sought systematically beside the guest, so the guest's barrier may be too high, and its values don't compare with that vacancy's.", "r²SCAN": 3.85, "PBEsol": 4.09, "RPBE": 3.67}, {"member": "(113) twin boundary", "note": "For Al in place of Ti, with one Ti vacancy, at the boundary: its highest hop along [1-10] moves 4 atoms at once, by 6.3 Å in all, in a cell only 8.3 Å wide, so its barrier may depend on that width. At the boundary a lone Ti vacancy's lowest route passes through antisites in r²SCAN. Those weren't sought systematically beside the guest, so the guest's barrier may be too high, and its values don't compare with that vacancy's.", "r²SCAN": 3.51, "PBEsol": 3.72, "RPBE": 3.35}], "agreement": {"margin": 0.05, "all methods": {"on_each_member's_sign": {"agree": 4, "disagree": 0}, "on_each_pair's_order": {"agree": 5, "disagree": 0, "too_close_to_tell": 1}}, "PBEsol against r²SCAN": {"on_each_member's_sign": {"agree": 4, "disagree": 0}, "on_each_pair's_order": {"agree": 5, "disagree": 0, "too_close_to_tell": 1}, "mean_difference": 0.08, "mean_absolute_difference_as_percent_of_the_mean_size": 4.4, "mean_absolute_difference_in_changes_between_members_as_percent_of_their_mean_size": 40.6}, "RPBE against r²SCAN": {"on_each_member's_sign": {"agree": 4, "disagree": 0}, "on_each_pair's_order": {"agree": 5, "disagree": 0, "too_close_to_tell": 1}, "mean_difference": -0.22, "mean_absolute_difference_as_percent_of_the_mean_size": 6.6, "mean_absolute_difference_in_changes_between_members_as_percent_of_their_mean_size": 17.2}}}, {"quantity": "segregation energy of the lowest state, in eV (negative where it's bound)", "methods_and_checks": ["r²SCAN forms and saddles in the DFT code, from a learned potential's search, with the other methods as single points on those structures, scaled to their own lattices. They're at 0 K, with one defect in a small periodic cell. Each migration barrier counts from the lowest state in its own cell, so a boundary that binds the mover can have a higher one than the crystal and still carry more. A migration barrier leaves out the cost of forming the defect. Antisites weren't sought beside a guest, while one of the host's own defects stands for any small group that was found with that atom less or more. Too few measurements could be compared to pass or fail our migration barriers in conducting compounds. The mean error of r²SCAN was 1.56 eV for 3 loosely measured activation energies of guests in films of TiN (205% of their size, with all of ours too high). Such measurements disagree widely, and a film may have open gaps between its grains. "], "members": [{"member": "(011) twin boundary", "r²SCAN": -1.01, "PBEsol": -0.92, "RPBE": -0.89}, {"member": "(101) twin boundary", "note": "For Al in place of Ti, with one Ti vacancy, at the boundary: in this narrow cell it can travel through its periodic image, by a closed row of displaced atoms or by leaving a part of itself behind, which is no lone defect's route. Such forms, and the hops whose proposed paths do so, were set aside. For Al in place of Ti, with one Ti vacancy, at the boundary: its route along [-101] passes a form with an atom on another element's site, and such routes weren't sought systematically. At the boundary a lone Ti vacancy's lowest route passes through antisites in r²SCAN. Those weren't sought systematically beside the guest, so the guest's barrier may be too high, and its values don't compare with that vacancy's.", "r²SCAN": -0.8, "PBEsol": -0.77, "RPBE": -0.72}, {"member": "(131) twin boundary", "note": "For Al in place of Ti, with one Ti vacancy, at the boundary: in this narrow cell it can travel through its periodic image, by a closed row of displaced atoms or by leaving a part of itself behind, which is no lone defect's route. Such forms, and the hops whose proposed paths do so, were set aside. For Al in place of Ti, with one Ti vacancy, at the boundary: its route along [10-1] passes a form with an atom on another element's site, and such routes weren't sought systematically. At the boundary a lone Ti vacancy's lowest route passes through antisites in r²SCAN. Those weren't sought systematically beside the guest, so the guest's barrier may be too high, and its values don't compare with that vacancy's.", "r²SCAN": -1.68, "PBEsol": -1.56, "RPBE": -1.52}, {"member": "(113) twin boundary", "note": "For Al in place of Ti, with one Ti vacancy, at the boundary: its highest hop along [1-10] moves 4 atoms at once, by 6.3 Å in all, in a cell only 8.3 Å wide, so its barrier may depend on that width. At the boundary a lone Ti vacancy's lowest route passes through antisites in r²SCAN. Those weren't sought systematically beside the guest, so the guest's barrier may be too high, and its values don't compare with that vacancy's.", "r²SCAN": -3.29, "PBEsol": -3.19, "RPBE": -2.99}], "agreement": {"margin": 0.05, "all methods": {"on_each_member's_sign": {"agree": 4, "disagree": 0}, "on_each_pair's_order": {"agree": 6, "disagree": 0}}, "PBEsol against r²SCAN": {"on_each_member's_sign": {"agree": 4, "disagree": 0}, "on_each_pair's_order": {"agree": 6, "disagree": 0}, "mean_difference": 0.085, "mean_absolute_difference_as_percent_of_the_mean_size": 5.0, "mean_absolute_difference_in_changes_between_members_as_percent_of_their_mean_size": 3.4}, "RPBE against r²SCAN": {"on_each_member's_sign": {"agree": 4, "disagree": 0}, "on_each_pair's_order": {"agree": 6, "disagree": 0}, "mean_difference": 0.165, "mean_absolute_difference_as_percent_of_the_mean_size": 9.7, "mean_absolute_difference_in_changes_between_members_as_percent_of_their_mean_size": 8.6}}}, {"quantity": "migration barrier in the easiest direction less the perfect crystal's, in eV", "methods_and_checks": ["r²SCAN forms and saddles in the DFT code, from a learned potential's search, with the other methods as single points on those structures, scaled to their own lattices. They're at 0 K, with one defect in a small periodic cell. Each migration barrier counts from the lowest state in its own cell, so a boundary that binds the mover can have a higher one than the crystal and still carry more. A migration barrier leaves out the cost of forming the defect. Antisites weren't sought beside a guest, while one of the host's own defects stands for any small group that was found with that atom less or more. Too few measurements could be compared to pass or fail our migration barriers in conducting compounds. The mean error of r²SCAN was 1.56 eV for 3 loosely measured activation energies of guests in films of TiN (205% of their size, with all of ours too high). Such measurements disagree widely, and a film may have open gaps between its grains."], "members": [{"member": "(011) twin boundary", "r²SCAN": -0.91, "PBEsol": -1.27, "RPBE": -1.01}, {"member": "(101) twin boundary", "note": "For Al in place of Ti, with one Ti vacancy, at the boundary: in this narrow cell it can travel through its periodic image, by a closed row of displaced atoms or by leaving a part of itself behind, which is no lone defect's route. Such forms, and the hops whose proposed paths do so, were set aside. For Al in place of Ti, with one Ti vacancy, at the boundary: its route along [-101] passes a form with an atom on another element's site, and such routes weren't sought systematically. At the boundary a lone Ti vacancy's lowest route passes through antisites in r²SCAN. Those weren't sought systematically beside the guest, so the guest's barrier may be too high, and its values don't compare with that vacancy's.", "r²SCAN": -0.93, "PBEsol": -1.41, "RPBE": -1.16}, {"member": "(131) twin boundary", "note": "For Al in place of Ti, with one Ti vacancy, at the boundary: in this narrow cell it can travel through its periodic image, by a closed row of displaced atoms or by leaving a part of itself behind, which is no lone defect's route. Such forms, and the hops whose proposed paths do so, were set aside. For Al in place of Ti, with one Ti vacancy, at the boundary: its route along [10-1] passes a form with an atom on another element's site, and such routes weren't sought systematically. At the boundary a lone Ti vacancy's lowest route passes through antisites in r²SCAN. Those weren't sought systematically beside the guest, so the guest's barrier may be too high, and its values don't compare with that vacancy's.", "r²SCAN": -0.02, "PBEsol": -0.14, "RPBE": -0.1}, {"member": "(113) twin boundary", "note": "For Al in place of Ti, with one Ti vacancy, at the boundary: its highest hop along [1-10] moves 4 atoms at once, by 6.3 Å in all, in a cell only 8.3 Å wide, so its barrier may depend on that width. At the boundary a lone Ti vacancy's lowest route passes through antisites in r²SCAN. Those weren't sought systematically beside the guest, so the guest's barrier may be too high, and its values don't compare with that vacancy's.", "r²SCAN": -0.36, "PBEsol": -0.51, "RPBE": -0.42}], "agreement": {"margin": 0.05, "all methods": {"on_each_member's_sign": {"agree": 3, "disagree": 0, "too_close_to_tell": 1}, "on_each_pair's_order": {"agree": 5, "disagree": 0, "too_close_to_tell": 1}}, "PBEsol against r²SCAN": {"on_each_member's_sign": {"agree": 3, "disagree": 0, "too_close_to_tell": 1}, "on_each_pair's_order": {"agree": 5, "disagree": 0, "too_close_to_tell": 1}, "mean_difference": -0.277, "mean_absolute_difference_as_percent_of_the_mean_size": 50.0, "mean_absolute_difference_in_changes_between_members_as_percent_of_their_mean_size": 39.3}, "RPBE against r²SCAN": {"on_each_member's_sign": {"agree": 3, "disagree": 0, "too_close_to_tell": 1}, "on_each_pair's_order": {"agree": 5, "disagree": 0, "too_close_to_tell": 1}, "mean_difference": -0.117, "mean_absolute_difference_as_percent_of_the_mean_size": 21.2, "mean_absolute_difference_in_changes_between_members_as_percent_of_their_mean_size": 16.2}}}, {"quantity": "activation energy of that mover's dilute flux in the easiest direction less the perfect crystal's, in eV (with the segregation energy counted)", "methods_and_checks": ["r²SCAN forms and saddles in the DFT code, from a learned potential's search, with the other methods as single points on those structures, scaled to their own lattices. They're at 0 K, with one defect in a small periodic cell. Each migration barrier counts from the lowest state in its own cell, so a boundary that binds the mover can have a higher one than the crystal and still carry more. A migration barrier leaves out the cost of forming the defect. Antisites weren't sought beside a guest, while one of the host's own defects stands for any small group that was found with that atom less or more. Too few measurements could be compared to pass or fail our migration barriers in conducting compounds. The mean error of r²SCAN was 1.56 eV for 3 loosely measured activation energies of guests in films of TiN (205% of their size, with all of ours too high). Such measurements disagree widely, and a film may have open gaps between its grains. "], "members": [{"member": "(011) twin boundary", "r²SCAN": -1.92, "PBEsol": -2.19, "RPBE": -1.9}, {"member": "(101) twin boundary", "note": "For Al in place of Ti, with one Ti vacancy, at the boundary: in this narrow cell it can travel through its periodic image, by a closed row of displaced atoms or by leaving a part of itself behind, which is no lone defect's route. Such forms, and the hops whose proposed paths do so, were set aside. For Al in place of Ti, with one Ti vacancy, at the boundary: its route along [-101] passes a form with an atom on another element's site, and such routes weren't sought systematically. At the boundary a lone Ti vacancy's lowest route passes through antisites in r²SCAN. Those weren't sought systematically beside the guest, so the guest's barrier may be too high, and its values don't compare with that vacancy's.", "r²SCAN": -1.72, "PBEsol": -2.18, "RPBE": -1.88}, {"member": "(131) twin boundary", "note": "For Al in place of Ti, with one Ti vacancy, at the boundary: in this narrow cell it can travel through its periodic image, by a closed row of displaced atoms or by leaving a part of itself behind, which is no lone defect's route. Such forms, and the hops whose proposed paths do so, were set aside. For Al in place of Ti, with one Ti vacancy, at the boundary: its route along [10-1] passes a form with an atom on another element's site, and such routes weren't sought systematically. At the boundary a lone Ti vacancy's lowest route passes through antisites in r²SCAN. Those weren't sought systematically beside the guest, so the guest's barrier may be too high, and its values don't compare with that vacancy's.", "r²SCAN": -1.7, "PBEsol": -1.7, "RPBE": -1.62}, {"member": "(113) twin boundary", "note": "For Al in place of Ti, with one Ti vacancy, at the boundary: its highest hop along [1-10] moves 4 atoms at once, by 6.3 Å in all, in a cell only 8.3 Å wide, so its barrier may depend on that width. At the boundary a lone Ti vacancy's lowest route passes through antisites in r²SCAN. Those weren't sought systematically beside the guest, so the guest's barrier may be too high, and its values don't compare with that vacancy's.", "r²SCAN": -3.65, "PBEsol": -3.7, "RPBE": -3.41}], "agreement": {"margin": 0.05, "all methods": {"on_each_member's_sign": {"agree": 4, "disagree": 0}, "on_each_pair's_order": {"agree": 4, "disagree": 0, "too_close_to_tell": 2}}, "PBEsol against r²SCAN": {"on_each_member's_sign": {"agree": 4, "disagree": 0}, "on_each_pair's_order": {"agree": 4, "disagree": 0, "too_close_to_tell": 2}, "mean_difference": -0.195, "mean_absolute_difference_as_percent_of_the_mean_size": 8.7, "mean_absolute_difference_in_changes_between_members_as_percent_of_their_mean_size": 26.4}, "RPBE against r²SCAN": {"on_each_member's_sign": {"agree": 4, "disagree": 0}, "on_each_pair's_order": {"agree": 4, "disagree": 0, "too_close_to_tell": 2}, "mean_difference": 0.045, "mean_absolute_difference_as_percent_of_the_mean_size": 5.6, "mean_absolute_difference_in_changes_between_members_as_percent_of_their_mean_size": 20.8}}}]}